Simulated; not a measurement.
{"series": "Adsorption of the hydrogen halides on Si(100)-(2×1), with one Cl on each dimer atom", "what_changes": "the halogen", "about": "These values are gathered from the members' own records, and the series may have further members that aren't given here. A pair of members is compared in the methods that have both. The methods disagree on it if two put it in opposite orders, each by more than any stated margin, and it's otherwise too close to tell if one is within that margin. Signs are counted likewise. A percentage is null where the mean size is within the margin. Agreement between methods doesn't show that they're right.", "quantities": [{"quantity": "adsorption energy, in eV", "methods_and_checks": ["Plane-wave PAW DFT, with one adsorbate in a periodic slab's cell. A learned potential proposed the poses, r²SCAN+rVV10 relaxed the best, and the other functionals took its lowest structure, which they relaxed again on metals and left as it was elsewhere, so another form may be lower in them. Each value is for the lowest structure found in which the adsorbate stays whole, counted from the clean slab and the free adsorbate, and is negative for binding. A member that reacted in every start, or in effect in its lowest structure, is missing. Reactions weren't searched for and no barrier was calculated, so a member with no remark on a lower product may be only metastable too. Members can also differ in their cell, as each one's coverage shows, and unlike surfaces in their slab's thickness and in how fully they're ended."], "members": [{"member": "HF", "note": "0.8 per nm²; hydrogen-bonded, reaching below the outermost atoms; its class is unchecked against measurements", "r²SCAN+rVV10": -0.3, "rev-vdW-DF2": -0.21, "RPBE-D3": -0.07, "HSE06-D3": -0.17, "ωB97M-V": -0.3}, {"member": "HCl", "note": "0.8 per nm²; no bond to the surface; its class is unchecked against measurements", "r²SCAN+rVV10": -0.16, "rev-vdW-DF2": -0.13, "RPBE-D3": -0.14, "HSE06-D3": -0.16, "ωB97M-V": -0.16}, {"member": "HBr", "note": "0.8 per nm²; no bond to the surface; its class is unchecked against measurements", "r²SCAN+rVV10": -0.17, "rev-vdW-DF2": -0.14, "RPBE-D3": -0.15, "HSE06-D3": -0.19, "ωB97M-V": -0.17}, {"member": "HI", "note": "0.8 per nm²; no bond to the surface; its class is unchecked against measurements", "r²SCAN+rVV10": -0.18, "rev-vdW-DF2": -0.15, "RPBE-D3": -0.16, "HSE06-D3": -0.22, "ωB97M-V": -0.19}], "agreement": {"margin": 0.05, "all methods": {"on_each_member's_sign": {"agree": 4, "disagree": 0}, "on_each_pair's_order": {"agree": 0, "disagree": 3, "too_close_to_tell": 3}}, "rev-vdW-DF2 against r²SCAN+rVV10": {"on_each_member's_sign": {"agree": 4, "disagree": 0}, "on_each_pair's_order": {"agree": 3, "disagree": 0, "too_close_to_tell": 3}, "mean_difference": 0.045, "mean_absolute_difference_as_percent_of_the_mean_size": 22.2, "mean_absolute_difference_in_changes_between_members_as_percent_of_their_mean_size": 41.9}, "RPBE-D3 against r²SCAN+rVV10": {"on_each_member's_sign": {"agree": 4, "disagree": 0}, "on_each_pair's_order": {"agree": 0, "disagree": 3, "too_close_to_tell": 3}, "mean_difference": 0.0725, "mean_absolute_difference_as_percent_of_the_mean_size": 35.8, "mean_absolute_difference_in_changes_between_members_as_percent_of_their_mean_size": 146.5}, "HSE06-D3 against r²SCAN+rVV10": {"on_each_member's_sign": {"agree": 4, "disagree": 0}, "on_each_pair's_order": {"agree": 0, "disagree": 0, "too_close_to_tell": 6}, "mean_difference": 0.0175, "mean_absolute_difference_as_percent_of_the_mean_size": 23.5, "mean_absolute_difference_in_changes_between_members_as_percent_of_their_mean_size": 123.3}, "ωB97M-V against r²SCAN+rVV10": {"on_each_member's_sign": {"agree": 4, "disagree": 0}, "on_each_pair's_order": {"agree": 3, "disagree": 0, "too_close_to_tell": 3}, "mean_difference": -0.0025, "mean_absolute_difference_as_percent_of_the_mean_size": 1.2, "mean_absolute_difference_in_changes_between_members_as_percent_of_their_mean_size": 7.0}}}]}